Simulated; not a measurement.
{"series": "Wet etching of Si(OH)₃–CH₃ by HF", "what_changes": "the number of explicit waters", "about": "These values are gathered from the members' own records, and the series may have further members that aren't given here. A pair of members is compared in the methods that have both. The methods disagree on it if two put it in opposite orders, each by more than any stated margin, and it's otherwise too close to tell if one is within that margin. Signs are counted likewise. A percentage is null where the mean size is within the margin. Agreement between methods doesn't show that they're right.", "quantities": [{"quantity": "the free-energy barrier at 25 °C, in kJ/mol, as the largest rise from the separate reactants, their complex or an intermediate", "methods_and_checks": ["Each cluster is a free molecule, whose name gives the bond that breaks after a dash, or as atoms 1 and 2 of its SMILES, and one step's rate isn't a film's etch rate. The functionals' values are def2-TZVPD single points by PySCF 2.15.1, in SMD water unless another continuum is named, on B3LYP-D4's structures, which a learned potential proposed, and with B3LYP-D4's vibrations. Any CCSD(T) is Psi4 1.11's DLPNO, with MP2's correction to the basis limit and ωB97M-V's solvation. The separate reactants are the cluster alone, and the etchant with its waters, each at 1 mol/L but for water, which is pure. Every method's barrier is along the path whose top is the lowest found by ωB97M-V, though it may start from a minimum beside that path, and every method's highest free energy is on that same path, which needn't be the lowest by the other methods. These calculations missed their check against measurements. ωB97M-V's barriers are 13 kJ/mol (17%) off on average for molecules in water, and order 49 of 53 clearly different pairs rightly, but its differences are about as far off as the measured ones are large. Against films' etch rates it's 27 kJ/mol (30%) off for Si, Ge and their compounds, and 44 (54%) too low for metals' oxides. It orders only 24 of 35 clear pairs of films rightly, and wrongly makes nitride faster than silica in dilute HF, and Ge slower than Si in H₂O₂."], "members": [{"member": "no further water molecules", "note": "Associative.", "ωB97M-V": 158.1, "PBE0-D3(BJ)": 152.4, "r²SCAN-D4": 140.5, "LC-ωPBE-D3(BJ)": 159.8, "CCSD(T)": 167.0, "ωB97M-V in C-PCM": 163.4}, {"member": "1 further water molecule", "note": "Associative.", "ωB97M-V": 163.1, "PBE0-D3(BJ)": 170.8, "r²SCAN-D4": 163.0, "LC-ωPBE-D3(BJ)": 168.7, "CCSD(T)": 175.4, "ωB97M-V in C-PCM": 198.8}, {"member": "2 further water molecules", "note": "Associative.", "ωB97M-V": 167.6, "PBE0-D3(BJ)": 165.8, "r²SCAN-D4": 149.8, "LC-ωPBE-D3(BJ)": 173.7, "CCSD(T)": 179.2, "ωB97M-V in C-PCM": 172.3}, {"member": "3 further water molecules", "note": "Associative.", "ωB97M-V": 161.0, "PBE0-D3(BJ)": 159.4, "r²SCAN-D4": 145.7, "LC-ωPBE-D3(BJ)": 165.0, "CCSD(T)": 170.2, "ωB97M-V in C-PCM": 165.1}, {"member": "4 further water molecules", "note": "Associative.", "ωB97M-V": 167.6, "PBE0-D3(BJ)": 167.0, "r²SCAN-D4": 150.8, "LC-ωPBE-D3(BJ)": 171.8, "CCSD(T)": 176.9, "ωB97M-V in C-PCM": 172.3}, {"member": "6 further water molecules", "note": "Associative.", "ωB97M-V": 164.5, "PBE0-D3(BJ)": 168.1, "r²SCAN-D4": 150.5, "LC-ωPBE-D3(BJ)": 174.3, "ωB97M-V in C-PCM": 174.3}], "agreement": {"margin": 4.0, "all methods": {"on_each_member's_sign": {"agree": 6, "disagree": 0}, "on_each_pair's_order": {"agree": 6, "disagree": 3, "too_close_to_tell": 6}}, "PBE0-D3(BJ) against ωB97M-V": {"on_each_member's_sign": {"agree": 6, "disagree": 0}, "on_each_pair's_order": {"agree": 6, "disagree": 1, "too_close_to_tell": 8}, "mean_difference": 0.267, "mean_absolute_difference_as_percent_of_the_mean_size": 2.1, "mean_absolute_difference_in_changes_between_members_as_percent_of_their_mean_size": 122.6}, "r²SCAN-D4 against ωB97M-V": {"on_each_member's_sign": {"agree": 6, "disagree": 0}, "on_each_pair's_order": {"agree": 6, "disagree": 2, "too_close_to_tell": 7}, "mean_difference": -13.6, "mean_absolute_difference_as_percent_of_the_mean_size": 8.3, "mean_absolute_difference_in_changes_between_members_as_percent_of_their_mean_size": 146.7}, "LC-ωPBE-D3(BJ) against ωB97M-V": {"on_each_member's_sign": {"agree": 6, "disagree": 0}, "on_each_pair's_order": {"agree": 7, "disagree": 0, "too_close_to_tell": 8}, "mean_difference": 5.23, "mean_absolute_difference_as_percent_of_the_mean_size": 3.2, "mean_absolute_difference_in_changes_between_members_as_percent_of_their_mean_size": 70.2}, "ωB97M-V in C-PCM against ωB97M-V": {"on_each_member's_sign": {"agree": 6, "disagree": 0}, "on_each_pair's_order": {"agree": 6, "disagree": 2, "too_close_to_tell": 7}, "mean_difference": 10.7, "mean_absolute_difference_as_percent_of_the_mean_size": 6.5, "mean_absolute_difference_in_changes_between_members_as_percent_of_their_mean_size": 253.1}, "CCSD(T) against ωB97M-V": {"on_each_member's_sign": {"agree": 5, "disagree": 0}, "on_each_pair's_order": {"agree": 5, "disagree": 0, "too_close_to_tell": 5}, "mean_difference": 10.3, "mean_absolute_difference_as_percent_of_the_mean_size": 6.3, "mean_absolute_difference_in_changes_between_members_as_percent_of_their_mean_size": 35.9}}}, {"quantity": "the path's highest free energy above the separate reactants at 25 °C, in kJ/mol", "methods_and_checks": ["Each cluster is a free molecule, whose name gives the bond that breaks after a dash, or as atoms 1 and 2 of its SMILES, and one step's rate isn't a film's etch rate. The functionals' values are def2-TZVPD single points by PySCF 2.15.1, in SMD water unless another continuum is named, on B3LYP-D4's structures, which a learned potential proposed, and with B3LYP-D4's vibrations. Any CCSD(T) is Psi4 1.11's DLPNO, with MP2's correction to the basis limit and ωB97M-V's solvation. The separate reactants are the cluster alone, and the etchant with its waters, each at 1 mol/L but for water, which is pure. Every method's barrier is along the path whose top is the lowest found by ωB97M-V, though it may start from a minimum beside that path, and every method's highest free energy is on that same path, which needn't be the lowest by the other methods. These calculations missed their check against measurements. ωB97M-V's barriers are 13 kJ/mol (17%) off on average for molecules in water, and order 49 of 53 clearly different pairs rightly, but its differences are about as far off as the measured ones are large. Against films' etch rates it's 27 kJ/mol (30%) off for Si, Ge and their compounds, and 44 (54%) too low for metals' oxides. It orders only 24 of 35 clear pairs of films rightly, and wrongly makes nitride faster than silica in dilute HF, and Ge slower than Si in H₂O₂."], "members": [{"member": "no further water molecules", "ωB97M-V": 158.1, "PBE0-D3(BJ)": 152.4, "r²SCAN-D4": 140.2, "LC-ωPBE-D3(BJ)": 159.8, "CCSD(T)": 167.0, "ωB97M-V in C-PCM": 163.4}, {"member": "1 further water molecule", "ωB97M-V": 163.1, "PBE0-D3(BJ)": 170.8, "r²SCAN-D4": 163.0, "LC-ωPBE-D3(BJ)": 168.7, "CCSD(T)": 175.4, "ωB97M-V in C-PCM": 198.8}, {"member": "2 further water molecules", "ωB97M-V": 167.6, "PBE0-D3(BJ)": 165.8, "r²SCAN-D4": 149.8, "LC-ωPBE-D3(BJ)": 173.7, "CCSD(T)": 179.2, "ωB97M-V in C-PCM": 172.3}, {"member": "3 further water molecules", "ωB97M-V": 161.0, "PBE0-D3(BJ)": 159.4, "r²SCAN-D4": 145.7, "LC-ωPBE-D3(BJ)": 165.0, "CCSD(T)": 170.2, "ωB97M-V in C-PCM": 165.1}, {"member": "4 further water molecules", "ωB97M-V": 167.6, "PBE0-D3(BJ)": 167.0, "r²SCAN-D4": 150.8, "LC-ωPBE-D3(BJ)": 171.8, "CCSD(T)": 176.9, "ωB97M-V in C-PCM": 172.3}, {"member": "6 further water molecules", "ωB97M-V": 164.5, "PBE0-D3(BJ)": 168.1, "r²SCAN-D4": 150.5, "LC-ωPBE-D3(BJ)": 174.3, "ωB97M-V in C-PCM": 174.3}], "agreement": {"margin": 4.0, "all methods": {"on_each_member's_sign": {"agree": 6, "disagree": 0}, "on_each_pair's_order": {"agree": 6, "disagree": 3, "too_close_to_tell": 6}}, "PBE0-D3(BJ) against ωB97M-V": {"on_each_member's_sign": {"agree": 6, "disagree": 0}, "on_each_pair's_order": {"agree": 6, "disagree": 1, "too_close_to_tell": 8}, "mean_difference": 0.267, "mean_absolute_difference_as_percent_of_the_mean_size": 2.1, "mean_absolute_difference_in_changes_between_members_as_percent_of_their_mean_size": 122.6}, "r²SCAN-D4 against ωB97M-V": {"on_each_member's_sign": {"agree": 6, "disagree": 0}, "on_each_pair's_order": {"agree": 6, "disagree": 2, "too_close_to_tell": 7}, "mean_difference": -13.6, "mean_absolute_difference_as_percent_of_the_mean_size": 8.3, "mean_absolute_difference_in_changes_between_members_as_percent_of_their_mean_size": 148.3}, "LC-ωPBE-D3(BJ) against ωB97M-V": {"on_each_member's_sign": {"agree": 6, "disagree": 0}, "on_each_pair's_order": {"agree": 7, "disagree": 0, "too_close_to_tell": 8}, "mean_difference": 5.23, "mean_absolute_difference_as_percent_of_the_mean_size": 3.2, "mean_absolute_difference_in_changes_between_members_as_percent_of_their_mean_size": 70.2}, "ωB97M-V in C-PCM against ωB97M-V": {"on_each_member's_sign": {"agree": 6, "disagree": 0}, "on_each_pair's_order": {"agree": 6, "disagree": 2, "too_close_to_tell": 7}, "mean_difference": 10.7, "mean_absolute_difference_as_percent_of_the_mean_size": 6.5, "mean_absolute_difference_in_changes_between_members_as_percent_of_their_mean_size": 253.1}, "CCSD(T) against ωB97M-V": {"on_each_member's_sign": {"agree": 5, "disagree": 0}, "on_each_pair's_order": {"agree": 5, "disagree": 0, "too_close_to_tell": 5}, "mean_difference": 10.3, "mean_absolute_difference_as_percent_of_the_mean_size": 6.3, "mean_absolute_difference_in_changes_between_members_as_percent_of_their_mean_size": 35.9}}}]}